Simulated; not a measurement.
{"material": "amorphous Si₁₃Ga₅Se₅₉Te₂₃", "family": "chalcogenide glasses", "design": {"Ge": 0, "As": 0, "Sb": 0, "Si": 13, "Ga": 5, "chalcogens": {"Se": 72, "Te": 28}}, "nominal_atomic_percent": {"Si": 13, "Ga": 5, "Se": 59.04, "Te": 22.96}, "method": "One small cell of this glass, which a learned potential quenched from the melt. r²SCAN-D3 in the DFT code relaxed the atoms without spin, in a cell whose volume the potential had set, and HSE06 was run on the result. A gap lies between a cell's highest filled and lowest empty levels at Γ. The gap without tail states leaves about four orbitals per hundred atoms out of each band. The formation energy is from the elements' crystals, with no correction. The quench is many orders of magnitude faster than any real melt's, and the glass has no hydrogen or pores, so a deposited film may be denser or lighter. This composition may crystallise or unmix when it is really melted. In tests r²SCAN-D3 lowered the potential's resting cells by 20 to 75 meV/atom, so the potential's structures are approximate.", "check_against_measurements": "None of these values has been checked against measurements.", "atoms_in_the_cell": {"Ga": 4, "Se": 46, "Si": 10, "Te": 18}, "shows_crystalline_order": false, "formation_energy_ev_per_atom": -0.191, "r2scan_gap_ev": 0.531, "r2scan_gap_without_tail_states_ev": 1.272, "hse06_gap_ev": 0.838, "hse06_gap_without_tail_states_ev": 1.702, "relaxation": {"converged": true, "steps": 42, "energy_change_ev": -3.073, "largest_force_left_ev_per_angstrom": 0.057}, "structure_from_the_learned_potential": {"cubic_cell_side_angstrom": 13.641, "positions_angstrom": {"Ga": [[6.853, 11.632, 0.598], [5.002, 11.808, 7.157], [9.267, 8.999, 0.672], [2.034, 12.526, 0.341]], "Se": [[6.527, 5.948, 2.026], [10.428, 11.016, 0.213], [1.951, 11.092, 12.045], [4.682, 8.833, 10.047], [6.521, 13.399, 2.17], [4.204, 7.918, 0.287], [0.062, 2.903, 2.773], [10.987, 5.882, 7.517], [5.893, 9.639, 6.603], [0.58, 7.453, 0.201], [10.349, 8.444, 10.592], [7.591, 10.714, 9.808], [12.912, 11.881, 6.84], [10.173, 4.468, 3.965], [10.875, 0.838, 2.955], [3.023, 12.368, 5.854], [3.65, 2.202, 7.191], [3.603, 7.411, 3.857], [7.267, 9.639, 2.117], [3.146, 11.624, 2.284], [9.023, 7.803, 5.284], [6.346, 13.567, 6.098], [8.696, 12.146, 12.765], [0.284, 9.175, 1.764], [3.48, 0.801, 0.109], [12.758, 7.031, 4.523], [10.573, 7.245, 1.655], [1.138, 4.721, 11.938], [9.098, 0.965, 4.505], [7.571, 7.006, 8.701], [10.559, 9.358, 8.425], [0.958, 4.928, 8.054], [0.671, 10.638, 8.266], [13.42, 13.184, 0.966], [8.232, 3.436, 7.015], [10.832, 0.275, 10.739], [0.957, 4.979, 2.005], [3.793, 1.586, 3.598], [5.003, 11.177, 12.778], [11.765, 2.188, 6.693], [3.171, 4.42, 1.377], [2.904, 3.327, 11.142], [7.832, 7.942, 12.687], [4.282, 12.462, 9.424], [10.281, 3.966, 0.632], [11.201, 10.381, 3.801]], "Si": [[12.021, 8.453, 2.883], [4.267, 13.569, 2.056], [5.458, 10.922, 10.583], [4.246, 0.603, 5.621], [6.507, 9.04, 8.687], [4.283, 6.345, 1.946], [6.433, 7.881, 0.806], [9.449, 7.58, 7.505], [9.867, 2.852, 5.566], [10.725, 6.272, 5.275]], "Te": [[2.687, 5.391, 5.162], [13.533, 11.228, 4.431], [0.175, 3.153, 5.358], [13.223, 0.973, 10.678], [9.634, 1.502, 0.803], [13.474, 1.754, 13.376], [13.115, 11.018, 11.551], [10.09, 4.447, 11.794], [4.936, 4.16, 6.174], [2.318, 6.955, 8.886], [7.154, 4.414, 11.818], [9.415, 1.875, 8.884], [12.803, 8.265, 11.505], [6.866, 0.986, 9.568], [6.874, 1.718, 12.201], [1.757, 8.799, 6.862], [13.0, 4.664, 10.096], [4.557, 5.057, 10.352]]}}, "structure_relaxed_by_dft": {"cubic_cell_side_angstrom": 13.641, "positions_angstrom": {"Ga": [[6.847, 11.718, 0.563], [5.263, 11.461, 7.115], [9.014, 8.89, 0.831], [2.01, 12.87, 0.246]], "Se": [[6.414, 6.285, 2.761], [10.417, 10.621, 0.072], [2.078, 11.587, 11.825], [4.795, 8.536, 10.213], [6.438, 13.631, 1.892], [3.929, 8.229, 1.231], [0.214, 2.562, 2.508], [11.101, 5.719, 7.695], [6.171, 9.276, 6.735], [13.322, 7.367, 13.461], [10.549, 9.223, 10.75], [7.705, 10.476, 10.005], [12.585, 12.18, 7.004], [10.82, 4.487, 4.029], [10.717, 0.786, 2.554], [3.349, 11.893, 5.668], [3.499, 1.475, 7.332], [3.352, 7.005, 4.828], [7.232, 9.916, 2.259], [2.974, 11.88, 2.183], [9.16, 7.638, 5.5], [6.576, 13.24, 6.031], [8.853, 12.226, 12.949], [0.043, 9.007, 1.508], [3.251, 1.258, 0.246], [12.896, 7.326, 4.702], [10.307, 7.338, 2.099], [2.306, 5.132, 11.86], [8.967, 1.269, 4.089], [7.82, 6.816, 9.018], [10.586, 9.359, 8.377], [0.674, 5.261, 7.247], [0.579, 11.141, 8.499], [13.199, 13.01, 0.365], [8.128, 3.556, 6.616], [10.644, 0.146, 10.031], [1.068, 4.631, 1.892], [3.964, 1.568, 3.823], [4.97, 11.084, 12.833], [11.438, 2.009, 6.805], [3.489, 4.504, 1.869], [3.573, 3.399, 10.891], [7.414, 7.763, 13.063], [4.562, 12.227, 9.328], [10.193, 4.225, 0.617], [11.161, 10.577, 3.794]], "Si": [[11.953, 8.579, 3.011], [4.189, 0.151, 1.999], [5.54, 10.672, 10.697], [4.43, 0.222, 5.585], [6.637, 8.777, 8.877], [4.143, 6.522, 2.759], [6.198, 8.044, 1.295], [9.589, 7.419, 7.72], [9.87, 2.91, 5.364], [10.988, 6.265, 5.45]], "Te": [[1.939, 4.675, 5.1], [13.255, 11.806, 4.622], [0.213, 2.202, 5.083], [13.01, 0.929, 10.177], [9.757, 1.623, 0.394], [13.125, 2.417, 12.473], [13.216, 11.818, 11.767], [9.727, 4.611, 11.828], [4.374, 3.72, 6.616], [2.091, 7.023, 8.445], [6.969, 4.034, 11.949], [9.418, 2.22, 8.658], [13.044, 8.595, 11.231], [7.043, 0.666, 9.001], [6.921, 1.26, 11.707], [1.871, 9.412, 7.158], [13.553, 4.756, 11.037], [5.238, 4.469, 9.31]]}}, "run_times": ["a learned potential's quench at 0.5 K/ps in LAMMPS, 4 melts to a run, 4 runs (400 to 401 atoms): 6,462 to 7,007 s each on 4 vCPUs (AMD EPYC).", "a learned potential's quench of 6 small cells in LAMMPS (78 atoms): 236 s on 4 vCPUs (AMD EPYC).", "r²SCAN-D3 relaxation, 6 runs (78 to 80 atoms): 177 to 716 s each on 16 vCPUs (AMD EPYC, Intel Xeon).", "r²SCAN-D3 single point, 6 runs (78 to 80 atoms): 9 to 51 s each on 16 vCPUs (AMD EPYC, Intel Xeon).", "HSE06 single point, 6 runs (78 to 80 atoms): 25 to 68 s each on 16 vCPUs (AMD EPYC, Intel Xeon)."]}